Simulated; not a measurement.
{"material": "P-3m1 Ag₂F(10-10) on P6₃/mmc InSe(0001)", "family": "metals on semiconductors and insulators", "design": {"substrate": "InSe", "film": "Ag2F", "fit": 1}, "method": "One abrupt interface between two stoichiometric slabs in vacuum, at 0 K, with the film strained to the substrate. Indices are on the axes of each space group's standard setting. Each crystal was relaxed beforehand in r²SCAN+rVV10 in VASP. The learned potential PET-MAD ranked its faces and endings, and with D3 chose the arrangement, and but for magnetic metals and some other magnets set the film's thinning and inner displacements and each slab's far face, which DFT holds as they are. r²SCAN+rVV10 in our DFT code (PAW, 480 eV, dipole correction) relaxed up to 6 Å on each side of the interface, and the same atoms of each slab alone, for up to three pairs of endings. The values are those of the pair with the highest work of separation less the cost of its two cuts, which is the potential's less what the bare slabs gain in DFT. Band edges are those of the unstrained bulk crystals in HSE06, plus any spin–orbit shift from r²SCAN in VASP, lined up by the atoms' potentials in each slab's middle, and followed to the interface along any field there.", "check_against_measurements": {"summary": "The barriers were compared with published measurements on 249 pairs, whatever face was measured and with a pair's two barriers related by its measured gap, and were 0.45 eV off for electrons and 0.53 for holes (root mean square), with the largest misses on wide gaps. Their differences between two substrates under one metal beat predicting none, though for electrons only narrowly without the gaps of over 5 eV, but those between two metals on one substrate didn't: they were 0.44 eV off against 0.38, though 70% of those measured at 0.2 eV or more had the right sign. The works were compared with those of 62 pairs, mostly from liquid drops on ceramics or glass and then raised by 28% (the median by which the solid metals' calculated surface energies exceed their liquids' measured surface tensions), and were 0.76 J/m² too high on average, most of all on nitrides, SiC and diamond, and their differences were worse than predicting none (1.04 against 0.54 J/m²). The dipole is unchecked. Where two metals' barriers were calculated to differ by 0.65 eV or more, the measured difference was typically a third of that, so a ranking of metals is the calculation's, and may not hold in real contacts. The 25 electron barriers that were calculated at 0.6 eV or less, with 1.5 eV or more for holes, were 0.5 eV too low on average. About a fifth of the library was added after this comparison: most of its magnets, ordered alloys and semimetals, every crystal of over 24 atoms, and those with Pr, Nd or a noble gas. Eleven electron barriers with those metals, seven of them Cr's, were then 0.77 eV off, or 0.43 without Cr on BN, which was 2.2 eV too low. Three more were stopped unfinished.", "properties": {"electron barrier": {"bar": "missed, with an error in a change of substrate of 0.63 eV, against a bar of 0.40 and 1.31 for predicting no change", "least_change_taken_as_resolved": "0.65 eV"}, "hole barrier": {"bar": "missed, with an error in a change of substrate of 0.80 eV, against a bar of 0.40 and 1.71 for predicting no change", "least_change_taken_as_resolved": "0.8 eV"}}, "failed": {"a barrier's change between two metals on one substrate": "an error of 0.44 eV, against a bar of 0.40 and 0.38 for predicting no change", "work of separation": "an error in a change of 1.04 J/m², against a bar of 0.45 and 0.54 for predicting no change"}}, "known_limit": "Against measurements of liquid metals on crystals with a gap, this method's works of separation did worse than predicting no change. They are those of ideal, clean faces, and can be many times the measured ones, above all on diamond, SiC and nitrides.", "warnings": ["Nothing tests how far the two crystals would react in time, or whether this interface could be grown. Other faces, endings or oxygen contents can give very different values."], "caution": "Some of these results are doubtful; see the notes after them.", "substrate": {"formula": "InSe", "space_group": "P6_3/mmc", "lattice_lengths_A": [4.026, 4.026, 16.911], "face": "(0001)", "cells_in_the_ending": 1, "outer_planes_before_relaxing": "Se, In at 1.3 Å", "on_the_relaxed_bare_face": "each element's outermost atom lies at a depth of 0.0 Å for Se and 1.3 Å for In", "hse06_gap_eV": 1.12, "r2scan_rvv10_gap_without_spin_orbit_coupling_eV": 0.81, "spin_orbit_coupling_included": true, "bare_ionisation_energy_eV": 5.69, "bare_electron_affinity_eV": 4.57}, "film": {"formula": "Ag2F", "space_group": "P-3m1", "lattice_lengths_A": [2.97, 2.97, 5.714], "face": "(10-10)", "cells_in_the_ending": 1, "outer_planes_before_relaxing": "Ag, F at 0.9 Å, Ag at 1.7 Å, Ag at 2.6 Å", "on_the_relaxed_bare_face": "each element's outermost atom lies at a depth of 0.0 Å for F and 0.2 Å for Ag", "note": "The lattice lengths are the unstrained crystal's, and the bare levels the strained film's.", "bare_work_function_eV": 5.02}, "fit": "5 cells of Ag₂F(10-10) on 6 of InSe(0001), with [2-423] along [11-20], in 84.2 Å² and 147 atoms; the film is strained by +2.4% and −3.1% in the plane and +0.4% along its normal", "values": {"electron_barrier_eV": -0.23, "hole_barrier_eV": 1.35, "work_of_separation_J_per_m2": 0.52, "shortest_distance_across_A": 2.68, "interface_dipole_eV": 0.68}, "standard_errors": {"electron_barrier_eV": 0.23, "hole_barrier_eV": 0.23, "interface_dipole_eV": 0.23}, "definitions": {"electron_barrier_eV": "The substrate's conduction edge less the Fermi level.", "hole_barrier_eV": "The Fermi level less the substrate's valence edge.", "work_of_separation_J_per_m2": "The energy to part the interface into two relaxed slabs, with the film still strained.", "shortest_distance_across_A": "The shortest distance between an atom of the substrate and one of the film.", "interface_dipole_eV": "How far joining raises the film's levels against the substrate's, from where a common vacuum level puts them.", "standard_errors": "Rough allowances for tied endings, a field in a slab, charge in r²SCAN's bands or a semimetal's gap on the k-mesh. They aren't statistical, and leave out the method's own error."}, "search": ["the learned potential PET-MAD, with D3's dispersion, relaxed 32 placings, and has a work of separation of 0.58 J/m² for this one", "InSe ends, before relaxing and in one cell of its face, in Se, In at 1.3 Å", "Ag₂F ends, before relaxing and in one cell of its face, in Ag, F at 0.9 Å, Ag at 1.7 Å, Ag at 2.6 Å"], "other_endings": [], "bonding": "shortest distance across 2.68 Å (Ag–Se, the film's atom first); contacts within 1.17 times their covalent radii and 0.7 Å of both atoms' shortest: Ag–Se 5.9 per nm² at 2.68–2.99 Å", "structure": {"cell_A": [[-8.051, 0.0, 0.0], [2.013, -10.459, 0.0], [0.0, 0.0, 50.4]], "symbols": "Se In In Se Se In In Se Se In In Se Se In In Se Se In In Se Se In In Se Se In In Se Se In In Se Se In In Se Se In In Se Se In In Se Se In In Se Se In In Se Se In In Se Se In In Se Se In In Se Se In In Se Se In In Se Ag F Ag Ag F Ag Ag F Ag Ag F Ag Ag F Ag Ag F Ag Ag F Ag Ag F Ag Ag F Ag Ag F Ag Ag F Ag Ag F Ag Ag F Ag Ag F Ag Ag F Ag Ag F Ag Ag F Ag Ag F Ag Ag F Ag Ag F Ag Ag F Ag Ag F Ag Ag F Ag Ag F Ag Ag F Ag", "substrate_atoms": 72, "positions_from_the_learned_potential_A": [[-4.02, -4.64, 7.1], [-2.01, -5.8, 8.37], [-2.01, -5.81, 11.17], [-4.03, -4.65, 12.44], [-2.01, -5.81, 15.57], [-4.03, -4.65, 16.84], [-4.03, -4.65, 19.63], [-2.01, -5.81, 20.9], [-4.03, -4.65, 24.02], [-2.01, -5.8, 25.26], [-1.94, -5.78, 28.04], [-4.03, -4.66, 29.34], [-6.03, -1.16, 7.1], [-4.02, -2.32, 8.37], [-4.03, -2.32, 11.17], [-6.04, -1.16, 12.44], [-4.03, -2.32, 15.57], [-6.04, -1.16, 16.84], [-6.04, -1.16, 19.63], [-4.03, -2.32, 20.9], [-6.04, -1.16, 24.02], [-4.03, -2.32, 25.26], [-3.97, -2.3, 28.07], [-6.05, -1.17, 29.35], [0.01, -4.64, 7.1], [-6.03, -5.8, 8.37], [-6.04, -5.81, 11.17], [-0.0, -4.65, 12.44], [-6.04, -5.81, 15.57], [-0.0, -4.65, 16.84], [-0.0, -4.65, 19.63], [-6.04, -5.81, 20.9], [-0.0, -4.65, 24.02], [-6.04, -5.82, 25.3], [-6.11, -5.85, 28.14], [-0.02, -4.66, 29.45], [-2.01, -1.16, 7.1], [0.01, -2.32, 8.37], [-0.0, -2.32, 11.17], [-2.01, -1.16, 12.44], [-0.0, -2.32, 15.57], [-2.01, -1.16, 16.84], [-2.01, -1.16, 19.63], [-0.0, -2.32, 20.9], [-2.01, -1.16, 24.02], [-0.0, -2.33, 25.29], [-0.03, -2.38, 28.08], [-2.0, -1.16, 29.39], [-2.01, -8.13, 7.1], [0.01, -9.29, 8.37], [-0.0, -9.3, 11.17], [-2.01, -8.13, 12.44], [-0.0, -9.3, 15.57], [-2.01, -8.13, 16.84], [-2.01, -8.13, 19.63], [-0.0, -9.3, 20.9], [-2.01, -8.13, 24.02], [0.01, -9.29, 25.27], [0.06, -9.33, 28.04], [-1.97, -8.13, 29.26], [-6.03, -8.13, 7.1], [-4.02, -9.29, 8.37], [-4.03, -9.3, 11.17], [-6.04, -8.13, 12.44], [-4.03, -9.3, 15.57], [-6.04, -8.13, 16.84], [-6.04, -8.13, 19.63], [-4.03, -9.3, 20.9], [-6.04, -8.13, 24.02], [-4.03, -9.3, 25.28], [-4.08, -9.27, 28.1], [-6.06, -8.18, 29.49], [-3.08, -1.01, 43.14], [-0.8, -0.78, 43.3], [-4.85, -2.86, 42.12], [-4.45, -0.37, 40.82], [-2.12, -0.05, 40.36], [-4.05, -4.15, 39.28], [-3.49, -1.49, 38.37], [-1.25, -1.3, 37.52], [-5.06, -3.15, 36.7], [-4.51, -0.51, 35.77], [-2.31, -0.3, 34.9], [-4.06, -4.25, 34.2], [-3.55, -1.64, 33.13], [-1.45, -10.01, 32.08], [-5.13, -3.45, 31.75], [-3.08, -9.38, 43.14], [-0.8, -9.15, 43.3], [-6.86, -0.77, 42.12], [-4.45, -8.74, 40.82], [-2.12, -8.41, 40.36], [-6.06, -2.06, 39.28], [-3.49, -9.86, 38.37], [-1.25, -9.67, 37.52], [-7.08, -1.06, 36.69], [-4.51, -8.87, 35.76], [-2.3, -8.68, 34.85], [-6.08, -2.19, 34.16], [-3.54, -9.99, 33.15], [-3.6, -7.91, 32.04], [-7.14, -1.25, 31.72], [-1.07, -3.1, 43.14], [-6.83, -2.88, 43.3], [-2.83, -4.96, 42.12], [-2.44, -2.46, 40.82], [-0.11, -2.14, 40.36], [-2.04, -6.24, 39.28], [-1.48, -3.58, 38.37], [-7.29, -3.39, 37.52], [-3.04, -5.25, 36.71], [-2.48, -2.59, 35.79], [-0.27, -2.42, 34.94], [-2.04, -6.35, 34.2], [-1.55, -3.74, 33.11], [-1.34, -1.52, 32.39], [-3.22, -5.55, 31.81], [0.95, -5.19, 43.14], [-4.82, -4.97, 43.3], [-0.82, -7.05, 42.12], [-0.43, -4.56, 40.82], [-6.15, -4.23, 40.36], [-0.03, -8.33, 39.28], [0.53, -5.68, 38.37], [-5.27, -5.48, 37.52], [-1.03, -7.34, 36.7], [-0.46, -4.68, 35.79], [-6.32, -4.54, 34.86], [-0.04, -8.45, 34.16], [0.43, -5.83, 33.07], [0.61, -3.57, 32.27], [-1.23, -7.6, 31.78], [-5.09, -7.28, 43.14], [-2.81, -7.06, 43.3], [1.19, -9.14, 42.12], [-6.47, -6.65, 40.82], [-4.14, -6.32, 40.36], [1.99, -10.43, 39.28], [-5.51, -7.77, 38.37], [-3.26, -7.57, 37.52], [0.98, -9.43, 36.69], [-6.51, -6.78, 35.77], [-4.31, -6.6, 34.83], [-0.05, -0.09, 34.14], [-5.6, -7.92, 33.11], [-5.62, -5.82, 31.99], [0.85, -9.64, 31.66]], "relaxed_positions_A": [[-4.02, -4.64, 7.1], [-2.01, -5.8, 8.37], [-2.01, -5.81, 11.17], [-4.03, -4.65, 12.44], [-2.01, -5.81, 15.57], [-4.03, -4.65, 16.84], [-4.03, -4.65, 19.63], [-2.01, -5.81, 20.9], [-4.03, -4.65, 24.02], [-2.01, -5.8, 25.27], [-1.95, -5.79, 28.03], [-4.0, -4.65, 29.32], [-6.03, -1.16, 7.1], [-4.02, -2.32, 8.37], [-4.03, -2.32, 11.17], [-6.04, -1.16, 12.44], [-4.03, -2.32, 15.57], [-6.04, -1.16, 16.84], [-6.04, -1.16, 19.63], [-4.03, -2.32, 20.9], [-6.04, -1.16, 24.02], [-4.03, -2.32, 25.28], [-3.97, -2.31, 28.07], [-6.04, -1.19, 29.35], [0.01, -4.64, 7.1], [-6.03, -5.8, 8.37], [-6.04, -5.81, 11.17], [0.0, -4.65, 12.44], [-6.04, -5.81, 15.57], [0.0, -4.65, 16.84], [0.0, -4.65, 19.63], [-6.04, -5.81, 20.9], [0.0, -4.65, 24.02], [-6.04, -5.81, 25.33], [-6.07, -5.86, 28.15], [-0.01, -4.67, 29.4], [-2.01, -1.16, 7.1], [0.01, -2.32, 8.37], [0.0, -2.32, 11.17], [-2.01, -1.16, 12.44], [0.0, -2.32, 15.57], [-2.01, -1.16, 16.84], [-2.01, -1.16, 19.63], [0.0, -2.32, 20.9], [-2.01, -1.16, 24.02], [-0.0, -2.33, 25.29], [-0.0, -2.38, 28.08], [-1.98, -1.15, 29.35], [-2.01, -8.13, 7.1], [0.01, -9.29, 8.37], [0.0, -9.3, 11.17], [-2.01, -8.13, 12.44], [0.0, -9.3, 15.57], [-2.01, -8.13, 16.84], [-2.01, -8.13, 19.63], [0.0, -9.3, 20.9], [-2.01, -8.13, 24.02], [0.01, -9.29, 25.27], [0.06, -9.32, 28.04], [-1.96, -8.13, 29.26], [-6.03, -8.13, 7.1], [-4.02, -9.29, 8.37], [-4.03, -9.3, 11.17], [-6.04, -8.13, 12.44], [-4.03, -9.3, 15.57], [-6.04, -8.13, 16.84], [-6.04, -8.13, 19.63], [-4.03, -9.3, 20.9], [-6.04, -8.13, 24.02], [-4.03, -9.29, 25.31], [-4.07, -9.28, 28.12], [-6.07, -8.19, 29.47], [-3.06, -0.96, 43.14], [-0.78, -0.74, 43.3], [-4.83, -2.82, 42.12], [-4.44, -0.32, 40.82], [-2.11, 0.0, 40.36], [-4.04, -4.1, 39.28], [-3.48, -1.44, 38.37], [-1.23, -1.25, 37.52], [-5.03, -3.11, 36.72], [-4.5, -0.48, 35.77], [-2.31, -0.31, 34.87], [-4.03, -4.24, 34.23], [-3.57, -1.66, 33.09], [-1.52, -10.06, 31.9], [-5.17, -3.5, 31.82], [-3.06, -9.33, 43.14], [-0.78, -9.1, 43.3], [-6.84, -0.72, 42.12], [-4.44, -8.69, 40.82], [-2.11, -8.36, 40.36], [-6.05, -2.01, 39.28], [-3.48, -9.81, 38.37], [-1.23, -9.62, 37.52], [-7.04, -1.02, 36.71], [-4.5, -8.85, 35.75], [-2.3, -8.68, 34.84], [-6.05, -2.17, 34.19], [-3.54, -9.99, 33.13], [-3.62, -7.93, 31.91], [-7.16, -1.28, 31.78], [-1.05, -3.05, 43.14], [-6.82, -2.83, 43.3], [-2.82, -4.91, 42.12], [-2.43, -2.42, 40.82], [-0.1, -2.09, 40.36], [-2.02, -6.19, 39.28], [-1.47, -3.54, 38.37], [-7.27, -3.34, 37.52], [-3.01, -5.2, 36.72], [-2.47, -2.56, 35.77], [-0.26, -2.41, 34.92], [-2.01, -6.33, 34.22], [-1.56, -3.77, 33.09], [-1.39, -1.58, 32.29], [-3.25, -5.6, 31.86], [0.96, -5.14, 43.14], [-4.81, -4.92, 43.3], [-0.8, -7.0, 42.12], [-0.41, -4.51, 40.82], [-6.13, -4.18, 40.36], [-0.01, -8.28, 39.28], [0.55, -5.63, 38.37], [-5.26, -5.43, 37.52], [-1.0, -7.29, 36.72], [-0.45, -4.65, 35.78], [-6.33, -4.54, 34.82], [-0.01, -8.43, 34.2], [0.44, -5.85, 33.04], [0.57, -3.61, 32.16], [-1.24, -7.65, 31.84], [-5.08, -7.24, 43.14], [-2.79, -7.01, 43.3], [1.21, -9.09, 42.12], [-6.45, -6.6, 40.82], [-4.12, -6.27, 40.36], [2.0, -10.38, 39.28], [-5.49, -7.72, 38.37], [-3.24, -7.53, 37.52], [1.01, -9.39, 36.71], [-6.5, -6.75, 35.76], [-4.33, -6.62, 34.79], [-0.03, -0.07, 34.17], [-5.61, -7.94, 33.06], [-5.65, -5.85, 31.8], [0.8, -9.69, 31.75]], "largest_force_eV_per_A": 0.032}, "notes_on_the_results": {"warnings": ["The Fermi level has reached r²SCAN's own conduction band, whose carriers hold it back, so the barriers are less sure. The edges are read just behind the relaxed atoms.", "A negative barrier's size isn't reliable, since the edges were corrected after the charge had settled, and the k-mesh misses the band's extremum. It means that there is little or no barrier, and that the other is about the gap."]}, "run_times": ["structure search with the learned potential PET-MAD and D3 (147 atoms): 212 s on 16 vCPUs (AMD EPYC).", "r²SCAN+rVV10 potentials and edges of a bulk crystal in our DFT code (8 atoms): 8 s on 16 vCPUs (Intel Xeon).", "HSE06 band edges of a bulk crystal in our DFT code (8 atoms): 14 s on 16 vCPUs (Intel Xeon).", "r²SCAN+rVV10 relaxation of a slab in our DFT code, 3 runs (72 to 147 atoms): 73 to 765 s each on 16 vCPUs (Intel Xeon).", "r²SCAN+rVV10 single point of a slab in our DFT code (147 atoms): 181 s on 60 vCPUs (AMD EPYC).", "r²SCAN+rVV10 single point of a slab in our DFT code, 2 runs (72 to 75 atoms): 120 to 273 s each on 16 vCPUs (Intel Xeon)."]}